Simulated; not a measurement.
{"formula": "Sc6SiTe5", "space_group": "C2/m", "property": "orbital make-up of the electronic states", "method": {"name": "r²SCAN, with Löwdin's projections of the states", "program": "our DFT code", "known_error": "In our tests on 61 crystals, our DFT code and VASP agreed within 0.05 eV on a centre and 1 point on a share nine times in ten, but another choice of orbitals often changes a share by 10 to 60% of itself, and typically moves a centre by 0.1 eV, or by 0.3 for an early metal's d and 0.7 for a metal's p."}, "notes": ["Our DFT code projects the states on free atoms' orbitals, made orthogonal by Löwdin's method, and our own script averages over energy, so counts and shares are approximate.", "A shell's centre is the mean energy of the middle 80% of its filled states, over all its element's atoms, and its marks are the means around their 10% and 90% points. Its count includes its share of the bonds, so a formally empty shell has one too.", "Energies are from the Fermi level, and states are counted down to −17 eV. A shell may have gaps between its marks, so its centre is a mean and needn't be a level. Weight in a distant band can pull a mark far out, and the centre too.", "Densities of states are of both spins, and are converged to about 5%, except beside narrow peaks and in dips. Those at the Fermi level are averaged over about 0.1 eV, so beside a steep edge they take in its tail.", "The rest of the states lies in shells that aren't named, such as most elements' outer s, or in no orbital, as between the atoms. Most metals' empty p shells aren't projected on, so their neighbours' counts and shares take in part of that weight.", "The d shell of Sc is wide enough to take in part of the neighbours' states, so its weight in the filled states and at the Fermi level can be too high.", "These states are calculated without spin–orbit coupling, which would split Te 5p."], "caution": "The crystal's structure or ground state is in some doubt; see the notes after the results.", "structure": {"cell": {"a": 7.157, "b": 12.389, "c": 7.135, "beta": 109.5}, "sites": [["Sc", "4i", 0.2188, 0, 0.7675], ["Sc", "8j", 0.2237, 0.1489, 0.2268], ["Si", "2a", 0, 0, 0], ["Te", "2d", 0, 0.5, 0.5], ["Te", "4g", 0, 0.3349, 0], ["Te", "4h", 0, 0.1751, 0.5]], "relaxed_in": "r²SCAN", "starting_structure": "a guess, made by putting other elements into another crystal's structure, and relaxing or resizing it with learned potentials"}, "values": {"filled_shells": {"Sc 3d": {"electrons_per_atom": 1.9, "centre_eV": -2.56, "lower_mark_eV": -6.9, "upper_mark_eV": -0.2}, "Si 3p": {"electrons_per_atom": 3.4, "centre_eV": -2.41, "lower_mark_eV": -4.5, "upper_mark_eV": -1.9}, "Te 5s": {"electrons_per_atom": 1.7, "centre_eV": -12.48, "lower_mark_eV": -13.0, "upper_mark_eV": -11.7}, "Te 5p": {"electrons_per_atom": 4.7, "centre_eV": -4.12, "lower_mark_eV": -5.5, "upper_mark_eV": -2.7}}, "states_at_the_fermi_level_per_eV_per_atom": 0.62, "mean_states_per_eV_per_atom_in_ranges_from_the_fermi_level": {"−1.5 to 0 eV": 0.22, "−0.3 to 0 eV": 0.6, "0 to 0.3 eV": 0.5, "0 to 1.5 eV": 1.17}, "shares_at_the_fermi_level_percent": {"Sc 3d": 89, "Te 5p": 4, "the rest": 6}, "states_at_the_fermi_level_per_eV_per_atom_of_its_element": {"Sc 3d": 1.12, "Si 3p": 0.032, "Te 5s": 0.003, "Te 5p": 0.056}}, "ground_state": {"method": "r²SCAN", "program": "our DFT code", "energy_above_hull_meV_per_atom": 4, "magnetic_order": "ferromagnetic", "kind_of_order_is_decided_in_this_method": false}, "notes_on_the_results": {"notes": ["Within 1.5 eV of the Fermi level the density of states, per eV and atom and averaged over about 0.1 eV, is highest (2.47) at the upper end of that range. Within 1.5 eV of the Fermi level it is lowest (0.006) at −1.25 eV.", "The remaining notes are on the crystal's structure and ground state.", "The magnetic order is undecided, since the lowest states are too close to rank with confidence. DFT often gives a metal weak moments that the real one lacks, so this one's may not be real."]}, "run_times": {"this_property": ["Our DFT code, r²SCAN single point with density of states, 3 runs (12 atoms, 1,210-point k-mesh for the density of states, spin-polarised): from 2.2 min (6×6×6 k-mesh) to 5.3 min (648 k-points) on 16 vCPUs (AMD EPYC), summing to 12 min."]}}